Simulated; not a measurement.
{"reaction": "HF + Si(NH2)(OSiH3)3 → NH3 + SiF(OSiH3)3", "site": "Si(NH2)(OSiH3)3 stands for an amino group on oxide. The surface is silicon oxynitride.", "what": "Exchange. It breaks H–F and Si–N, and makes H–N and Si–F.", "about": "In area-selective deposition, unwanted growth often starts at a few sites or flaws of the surface that should stay bare. This is one first reaction at such a site, of a precursor, a fragment of one, an inhibitor, a co-reactant or a by-product. The second reactant is a small molecule that stands for one site of a surface, and its other groups only cap the bonds that would go on into the solid. It's free in the gas, so it lacks the solid's stiffness, crowding and neighbouring sites, and a cap that bends round and binds can set a value or a trend. Each molecule is taken as a monomer, though some dimerise, as many of Al's do. The entropies and rates are those of two free molecules, so they don't give a chance of sticking to a surface. The reaction was listed by rule, so the same pair may react faster in another way, and its molecules may never have been made. A complex may be held by a cap, and needn't be the lowest. Formulas show which atoms were joined at the start, and no multiple bonds.", "method": {"program": "PySCF 2.15.1, in Gaussian basis sets with density fitting. Elements beyond Kr have scalar-relativistic core potentials, and lighter ones no relativity.", "search": "The learned potential OrbMol-v2 searched each molecule's shapes, conformers and spins. It sought the path from random guesses with the bonds half made, and by drawing the free molecules together, and followed each saddle down on both sides. Isomers of one complex are taken to interconvert freely.", "structures": "The lowest few forms of each molecule and the lowest path's saddles were relaxed in ωB97X-D3(BJ), in def2-TZVP with def2-SVP on C and H. So were that path's intermediates, and the reactants' complex and the deepest one where the potential binds them by over 34 kJ/mol, in one whole spin. That functional also gave the harmonic vibrations (by finite differences), the dipoles, the Mayer bond orders and the Hirshfeld charges, whose free atoms are spherical, spin-restricted Hartree–Fock ones.", "energies": "Single points on those structures in def2-TZVPD, with no counterpoise correction. ωB97M-V is the main method, and each molecule has the spin that is lowest in it. Open shells are unrestricted, and so is a singlet saddle, pair's complex or molecule with a partly filled d shell, where ωB97X-D3(BJ) finds that lower. Those states were tested for stability only in that functional, from which the others start. The d⁰ molecules of Cr, Ru and Os were tested too, unless a doubt says otherwise, but are taken as open shells only where all four functionals prefer that by 8 kJ/mol or more, since exact exchange favours it. Other singlet molecules are restricted and untested. r²SCAN has no exact exchange, and usually puts barriers too low. Spin–orbit coupling is left out, but for the levels of free O, OH and halogen atoms, which are from separate first-order PBE0 runs in our DFT code.", "CCSD(T)": "On restricted Hartree–Fock orbitals with a frozen core, in def2-TZVPP, plus MP2's change on going to def2-QZVPP. It isn't extrapolated to a complete basis. Transition metals' outer s and p shells, and the d shells of Ga to Br and In to I, are correlated in these valence bases with no counterpoise correction, which overbinds their saddles and complexes (by up to 26 kJ/mol, or 39%, in a few tests in MP2).", "thermal_terms": "Ideal gases at 1 bar, of rigid rotors with unscaled harmonic vibrations, each in one conformer. The entropy of modes under about 100 cm⁻¹ is damped by Grimme's formula. All the methods share these terms.", "rates": "Transition-state theory from the free reactants over each saddle, with Eckart's tunnelling. That is in series with their meeting, as hard spheres 5 Å across, and with the products' parting, by detailed balance with such a meeting (or for a single product, with its falling apart at kT/h). They're forward rates, in the limit of high pressure, with any complex in a steady state. An error of 10 kJ/mol changes one eightfold at 300 °C. The shared entropies' error can be tenfold too, and isn't in the spread."}, "known_errors": ["Against measurements on small molecules, ωB97M-V missed three of our five marks. Its reaction enthalpies are off by 7 kJ/mol on average (8%) in 27 cases with no transition metal, which passed, and by 20 (24%) in 14 with one, which missed. Its 16 rates of abstraction are off threefold on average, which passed. Its 12 other rates are off twentyfold, and their changes between like cases by 106%, which missed. The worst are its only two of transition metals: Ti(NMe2)4 with NH3 is ten million times too slow, for no known reason, and Fe(CO)4 with H2, which changes spin, 20,000 times too fast. Its 20 activation energies are off by 7 kJ/mol (42%), which missed. In that order CCSD(T), which lacks that Ti case, is off by 6%, 16%, elevenfold, eightfold and 21%. Four more cases have no calculated rate. Nearly all the rates are of silanes and germanes, and none is of Mo, W, Ru, Rh or Ir, nor of an exchange between centres, a silylation, an addition to an oxo or a transfer of O.", "In 47 random cases with a rate, most of them small, a separate search from other random starts gave one over ten times higher in 1 (2%), by 300,000 times, and over ten times lower in 2.", "DFT refines only the potential's lowest saddle for a stage, unless that fails. ", "No site's model was checked against a measurement on a surface. So a small difference between two sites may be chance."], "molecules": {"HF": {"spin": "singlet", "reacting_bonds": ["H–F 0.93 Å, order 0.97"], "dipole_D": 1.9, "symmetry_number": 1}, "Si(NH2)(OSiH3)3": {"spin": "singlet", "reacting_bonds": ["Si–N 1.70 Å, order 1.31"], "charges_e": ["Si +0.58"], "dipole_D": 1.16, "symmetry_number": 1}, "NH3": {"spin": "singlet", "reacting_bonds": ["H–N 1.01 Å, order 1.00"], "dipole_D": 1.7, "symmetry_number": 3}, "SiF(OSiH3)3": {"spin": "singlet", "reacting_bonds": ["Si–F 1.58 Å, order 1.22"], "charges_e": ["Si +0.63"], "dipole_D": 2.32, "symmetry_number": 3}}, "reaction_enthalpy_at_298_K_kJ_mol": {"ωB97M-V": -81.4, "PW6B95-D3(BJ)": -84.6, "PBE0-D3(BJ)": -78.0, "r²SCAN-D4": -86.1, "CCSD(T)": -83.7, "range": "8.1 kJ/mol, 10% of their mean size", "signs": "agree"}, "of_which_zero_point_kJ_mol": 5.2, "reaction_entropy_at_298_K_J_mol_K": -6.2, "ωB97M-V_reaction_free_energy_at_1_bar_kJ_mol": {"100 °C": -79.1, "200 °C": -78.2, "300 °C": -77.1, "400 °C": -75.8}, "paths": [{"whole_spin": "singlet", "tries": 224, "path": "The lowest found. A lower one may exist.", "stages": [{"saddle_between": "the reactants' complex and the products' complex, by descents on the potential, whose saddle is like this one", "imaginary_mode_cm-1": "220i", "enthalpy_over_the_free_reactants_at_298_K_kJ_mol": {"ωB97M-V": 4.6, "PW6B95-D3(BJ)": 3.6, "PBE0-D3(BJ)": 6.7, "r²SCAN-D4": -3.0, "CCSD(T)": 18.4, "range": "21.4 kJ/mol, of values near zero", "signs": "differ"}, "of_which_zero_point_kJ_mol": 16.1, "entropy_at_298_K_J_mol_K": -179.2, "parting": ["H–F 1.49 Å, order 0.19", "Si–N 1.85 Å, order 0.89"], "forming": ["H–N 1.08 Å, order 0.78", "Si–F 2.37 Å, order 0.25"], "charge_on_the_first_reactants_atoms_e": -0.15, "structure_Å": "F 0.00 0.00 0.00; H -1.11 0.84 0.55; N -1.30 1.90 0.59; H -2.13 2.17 0.08; H -1.34 2.26 1.54; Si 0.27 2.34 -0.29; O 1.55 2.01 0.62; Si 2.22 0.59 1.17; H 3.48 1.06 1.82; H 1.39 -0.03 2.23; H 2.60 -0.33 0.09; O 0.18 1.87 -1.82; Si 0.15 0.38 -2.57; H 1.33 -0.45 -2.23; H -1.14 -0.31 -2.36; H 0.24 0.73 -4.01; O 0.10 3.96 -0.28; Si 1.16 5.20 -0.52; H 2.31 4.75 -1.34; H 1.65 5.70 0.79; H 0.44 6.29 -1.23"}], "lowest_complexes_found": [{"what": "the reactants' complex", "enthalpy_over_the_free_reactants_at_298_K_kJ_mol": {"ωB97M-V": -41.6, "PW6B95-D3(BJ)": -42.1, "PBE0-D3(BJ)": -43.9, "r²SCAN-D4": -47.7, "range": "6.1 kJ/mol, 14% of their mean size", "signs": "agree"}, "entropy_at_298_K_J_mol_K": -148.2, "parting": ["H–F 0.97 Å, order 0.83", "Si–N 1.74 Å, order 1.14"], "forming": ["H–N 1.65 Å, order 0.15", "Si–F 3.16 Å, order 0.08"], "charge_on_the_first_reactants_atoms_e": -0.08}]}], "rates": {"°C": [100, 200, 300, 400], "log10_rate_constant_cm3_per_molecule_and_s": {"ωB97M-V": [-16.3, -16.0, -15.7, -15.5], "PW6B95-D3(BJ)": [-16.2, -15.9, -15.6, -15.4], "PBE0-D3(BJ)": [-16.6, -16.2, -15.9, -15.7], "r²SCAN-D4": [-15.3, -15.1, -15.0, -14.9], "CCSD(T)": [-18.3, -17.5, -17.0, -16.6], "range": [3.0, 2.4, 2.0, 1.7]}, "ωB97M-V_log10_chance_per_collision": [-7.0, -6.7, -6.5, -6.3], "ωB97M-V_limited_at_300_°C_by": "a saddle", "ωB97M-V_tunnelling_factor_at_the_highest_saddle": [1.0, 1.0, 1.0, 1.0]}, "doubts": ["Some of these results are doubtful; see the notes after them."], "notes_on_the_results": {"doubts": ["Its highest saddle lies below the free reactants in electronic energy, where transition-state theory overstates the rate. No barrier was sought on the way into the complex before it."]}, "run_times": ["search over shapes, conformers and spins, with the learned potential OrbMol-v2, 4 runs (2 to 19 atoms): 12 to 65 s each on 4 vCPUs (AMD EPYC, Intel Xeon).", "ωB97X-D3(BJ) relaxations and vibrations, and single points in four functionals, in PySCF, 2 runs (2 to 4 atoms): 10 to 16 s each on 4 vCPUs (AMD EPYC).", "ωB97X-D3(BJ) relaxations and vibrations, and single points in four functionals, in PySCF, 2 runs (17 to 19 atoms): 857 to 1,183 s each on 16 vCPUs (AMD EPYC).", "search for a reaction's path, with the learned potential OrbMol-v2, 2 runs (21 atoms): 748 to 788 s each on 16 vCPUs (AMD EPYC).", "ωB97X-D3(BJ) saddle search and vibrations, and single points in four functionals, in PySCF (21 atoms): 1,528 s on 16 vCPUs (AMD EPYC).", "ωB97X-D3(BJ) relaxation of a complex, its vibrations, and single points in four functionals, in PySCF (21 atoms): 1,417 s on 16 vCPUs (AMD EPYC).", "CCSD(T) in a triple-zeta basis, and MP2 in that and a quadruple-zeta one, in PySCF, 3 runs (17 to 21 atoms): 2,219 to 9,830 s each on 32 vCPUs (AMD EPYC).", "CCSD(T) in a triple-zeta basis, and MP2 in that and a quadruple-zeta one, in PySCF, 2 runs (2 to 4 atoms): 4 to 8 s each on 4 vCPUs (AMD EPYC)."]}